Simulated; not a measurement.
{"material": "P6₃/mmc MoSe₂(0001) on Pnma TaVO₅(101)", "family": "junctions of semiconductors and insulators", "design": {"substrate": "TaVO5", "film": "MoSe2", "fit": 1}, "method": "One abrupt interface between two stoichiometric slabs in vacuum, at 0 K, with the film strained to the substrate. Indices are on the axes of each space group's standard setting. Each crystal was relaxed beforehand in r²SCAN+rVV10 in VASP. The learned potential PET-MAD ranked its faces and endings, and with D3 chose the arrangement, and but for magnetic metals and some other magnets set the film's thinning and inner displacements and each slab's far face, which DFT holds as they are. r²SCAN+rVV10 in our DFT code (PAW, 480 eV, dipole correction) relaxed up to 6 Å on each side of the interface, and the same atoms of each slab alone, for up to three pairs of endings. The values are those of the pair with the highest work of separation less the cost of its two cuts, which is the potential's less what the bare slabs gain in DFT. Band edges are those of the unstrained bulk crystals in HSE06, plus any spin–orbit shift from r²SCAN in VASP, lined up by the atoms' potentials in each slab's middle, and followed to the interface along any field there.", "check_against_measurements": {"summary": "The valence offsets were compared with published measurements on 103 pairs, whatever face was measured, and the conduction offsets on 40, many of them derived from measured gaps. They were 0.91 and 0.93 eV off (root mean square). Half of the valence offsets were within 0.38 eV, but 19 missed by over 1 eV, and the worst by 3.9 eV. Sorted afterwards, those with a face that is said to be made neutral by a partly filled plane, or with a warning of a field, did no better than predicting no change, and those with a gap of over 6 eV were about 1.2 eV off. The work and the dipole are unchecked. About a fifth of the library was added after this comparison: most of its magnets, ordered alloys and semimetals, every crystal of over 24 atoms, and those with Pr, Nd or a noble gas.", "properties": {"valence offset": {"bar": "missed, with a mean error in a change of 0.92 eV, against a bar of 0.35 and 1.76 for predicting no change", "least_change_taken_as_resolved": "0.95 eV"}, "conduction offset": {"bar": "missed, with a mean error in a change of 0.70 eV, against a bar of 0.35 and 1.42 for predicting no change", "least_change_taken_as_resolved": "0.95 eV"}}}, "warnings": ["Only those faces of TaVO₅ that have small cells were tried, so it may have one of lower energy.", "Nothing tests how far the two crystals would react in time, or whether this interface could be grown. Other faces, endings or oxygen contents can give very different values."], "caution": "Some of these results are doubtful; see the notes after them.", "substrate": {"formula": "TaVO5", "space_group": "Pnma", "lattice_lengths_A": [11.886, 5.54, 6.951], "face": "(101)", "cells_in_the_ending": 1, "outer_planes_before_relaxing": "O, O₂ at 0.4 Å, V at 1.4 Å, V at 1.7 Å", "on_the_relaxed_bare_face": "each element's outermost atom lies at a depth of 0.0 Å for O, 1.5 Å for V and 2.5 Å for Ta", "hse06_gap_eV": 3.5, "r2scan_rvv10_gap_without_spin_orbit_coupling_eV": 2.52, "spin_orbit_coupling_included": true, "bare_ionisation_energy_eV": 9.77, "bare_electron_affinity_eV": 6.28}, "film": {"formula": "MoSe2", "space_group": "P6_3/mmc", "lattice_lengths_A": [3.31, 3.31, 13.126], "face": "(0001)", "cells_in_the_ending": 1, "outer_planes_before_relaxing": "Se, Mo at 1.7 Å", "on_the_relaxed_bare_face": "each element's outermost atom lies at a depth of 0.0 Å for Se and 1.7 Å for Mo", "note": "The lattice lengths are the unstrained crystal's, and the bare levels the strained film's.", "hse06_gap_eV": 1.4, "r2scan_rvv10_gap_without_spin_orbit_coupling_eV": 1.0, "spin_orbit_coupling_included": true, "bare_ionisation_energy_eV": 5.39, "bare_electron_affinity_eV": 3.99}, "fit": "8 cells of MoSe₂(0001) on 1 of TaVO₅(101), with [1-100] along [010], in 76.3 Å² and 180 atoms; the film is strained by +4.0% and −3.4% in the plane and +0.3% along its normal", "values": {"valence_offset_eV": 3.31, "conduction_offset_eV": 1.21, "work_of_separation_J_per_m2": 0.15, "shortest_distance_across_A": 2.87, "interface_dipole_eV": -1.07, "alignment": "staggered (type II), with the lower conduction edge in TaVO₅ and the higher valence edge in MoSe₂"}, "standard_errors": {"valence_offset_eV": 0.2, "conduction_offset_eV": 0.2, "interface_dipole_eV": 0.2}, "definitions": {"valence_offset_eV": "The film's valence edge less the substrate's.", "conduction_offset_eV": "The film's conduction edge less the substrate's.", "work_of_separation_J_per_m2": "The energy to part the interface into two relaxed slabs, with the film still strained.", "shortest_distance_across_A": "The shortest distance between an atom of the substrate and one of the film.", "interface_dipole_eV": "How far joining raises the film's levels against the substrate's, from where a common vacuum level puts them.", "standard_errors": "Rough allowances for tied endings, a field in a slab, charge in r²SCAN's bands or a semimetal's gap on the k-mesh. They aren't statistical, and leave out the method's own error."}, "search": ["the learned potential PET-MAD, with D3's dispersion, relaxed 32 placings, and has a work of separation of 0.35 J/m² for this one", "TaVO₅ ends, before relaxing and in one cell of its face, in O, O₂ at 0.4 Å, V at 1.4 Å, V at 1.7 Å", "MoSe₂ ends, before relaxing and in one cell of its face, in Se, Mo at 1.7 Å"], "other_endings": [], "bonding": "shortest distance across 2.87 Å (Se–O, the film's atom first); contacts within 1.17 times their covalent radii and 0.7 Å of both atoms' shortest: none", "structure": {"cell_A": [[5.54, 0.0, 0.0], [0.0, 13.77, 0.0], [0.0, 0.0, 60.48]], "symbols": "O O O V V O O O O Ta O Ta O O O O Ta O Ta O O O O V V O O O O O O V V O O O O Ta O Ta O O O O Ta O Ta O O O O V V O O O O O O V V O O O O Ta O Ta O O O O Ta O Ta O O O O V V O O O Se Mo Se Se Mo Se Se Mo Se Se Mo Se Se Mo Se Se Mo Se Se Mo Se Se Mo Se Se Mo Se Se Mo Se Se Mo Se Se Mo Se Se Mo Se Se Mo Se Se Mo Se Se Mo Se Se Mo Se Se Mo Se Se Mo Se Se Mo Se Se Mo Se Se Mo Se Se Mo Se Se Mo Se Se Mo Se Se Mo Se Se Mo Se Se Mo Se Se Mo Se Se Mo Se Se Mo Se Se Mo Se", "substrate_atoms": 84, "positions_from_the_learned_potential_A": [[1.33, 2.95, 7.88], [2.62, 10.67, 8.19], [3.7, 9.85, 10.36], [2.3, 10.09, 9.63], [1.39, 3.24, 9.42], [1.52, 8.32, 9.41], [1.39, 5.09, 9.62], [5.54, 2.48, 10.16], [2.87, 2.48, 10.04], [1.38, 6.8, 10.4], [1.48, 11.47, 10.6], [4.15, 1.4, 11.07], [5.44, 6.97, 11.47], [5.47, 0.05, 11.3], [2.75, 0.14, 11.37], [2.78, 6.89, 11.57], [1.36, 12.7, 11.96], [4.16, 2.24, 12.71], [4.16, 7.15, 12.92], [5.53, 11.51, 12.92], [2.79, 11.56, 12.93], [4.12, 9.01, 12.96], [4.17, 5.09, 13.02], [4.14, 10.74, 13.44], [4.16, 3.61, 13.82], [1.36, 13.6, 13.93], [5.53, 7.06, 14.33], [2.78, 7.06, 14.33], [0.01, 3.47, 14.73], [2.76, 3.47, 14.73], [4.15, 10.69, 15.15], [1.38, 6.95, 15.29], [1.38, 13.64, 15.63], [1.38, 5.45, 16.11], [1.38, 1.51, 16.16], [5.53, 12.85, 16.2], [2.78, 12.85, 16.2], [1.38, 3.47, 16.23], [1.38, 8.21, 16.46], [4.15, 11.55, 16.93], [0.0, 3.51, 17.53], [0.0, 10.39, 17.53], [2.77, 10.39, 17.53], [2.77, 3.51, 17.53], [1.38, 9.24, 18.13], [4.15, 12.57, 18.6], [4.15, 3.55, 18.83], [0.01, 7.93, 18.87], [2.76, 7.93, 18.87], [4.15, 5.51, 18.91], [4.15, 1.57, 18.96], [4.15, 7.15, 19.44], [4.15, 0.07, 19.77], [1.38, 10.1, 19.92], [5.53, 3.55, 20.33], [2.78, 3.55, 20.33], [0.01, 13.73, 20.73], [2.76, 13.73, 20.73], [4.15, 7.23, 21.16], [1.39, 3.42, 21.24], [1.33, 10.09, 21.61], [1.38, 1.95, 22.07], [1.37, 11.78, 22.18], [5.45, 9.36, 22.11], [2.64, 9.23, 22.18], [1.39, 13.66, 22.12], [1.4, 4.84, 22.3], [4.13, 8.13, 23.07], [0.19, 0.12, 23.65], [0.04, 7.02, 23.75], [2.76, 6.9, 23.73], [2.85, 0.07, 23.43], [1.35, 5.66, 23.94], [4.08, 9.38, 24.46], [4.19, 0.23, 24.64], [5.42, 4.52, 24.74], [2.56, 4.56, 25.05], [4.05, 1.95, 25.39], [4.13, 12.49, 25.66], [4.07, 3.8, 25.55], [3.52, 10.64, 25.7], [3.91, 10.13, 27.18], [1.93, 10.75, 25.59], [4.24, 4.06, 27.1], [2.23, 3.5, 52.6], [3.13, 1.78, 50.95], [2.23, 3.5, 49.3], [3.14, 1.78, 45.97], [2.24, 3.5, 44.31], [3.14, 1.78, 42.66], [2.23, 3.5, 39.39], [3.13, 1.77, 37.74], [2.23, 3.5, 36.08], [3.15, 1.77, 32.75], [2.26, 3.51, 31.13], [3.15, 1.81, 29.45], [2.23, 6.94, 52.6], [3.13, 5.22, 50.95], [2.23, 6.94, 49.3], [3.14, 5.22, 45.97], [2.24, 6.94, 44.31], [3.14, 5.22, 42.66], [2.23, 6.94, 39.39], [3.13, 5.22, 37.74], [2.23, 6.94, 36.08], [3.15, 5.23, 32.79], [2.24, 6.96, 31.15], [3.14, 5.26, 29.51], [5.0, 5.22, 52.6], [0.36, 3.5, 50.95], [5.0, 5.22, 49.3], [0.37, 3.5, 45.97], [5.01, 5.22, 44.31], [0.37, 3.5, 42.66], [5.0, 5.22, 39.39], [0.36, 3.5, 37.74], [5.0, 5.22, 36.08], [0.38, 3.5, 32.77], [5.02, 5.24, 31.14], [0.4, 3.52, 29.48], [2.23, 10.39, 52.6], [3.13, 8.66, 50.95], [2.23, 10.39, 49.3], [3.14, 8.66, 45.97], [2.24, 10.38, 44.31], [3.14, 8.66, 42.66], [2.23, 10.38, 39.39], [3.13, 8.66, 37.74], [2.23, 10.38, 36.08], [3.14, 8.7, 32.77], [2.25, 10.39, 31.09], [3.13, 8.65, 29.47], [5.0, 8.67, 52.6], [0.36, 6.94, 50.95], [5.0, 8.66, 49.3], [0.37, 6.94, 45.97], [5.01, 8.66, 44.31], [0.37, 6.94, 42.66], [5.0, 8.66, 39.39], [0.36, 6.94, 37.74], [5.0, 8.66, 36.08], [0.36, 6.97, 32.78], [5.01, 8.67, 31.11], [0.38, 6.95, 29.48], [2.23, 0.06, 52.6], [3.13, 12.11, 50.95], [2.23, 0.06, 49.3], [3.14, 12.1, 45.97], [2.24, 0.06, 44.31], [3.14, 12.11, 42.66], [2.23, 0.05, 39.39], [3.13, 12.1, 37.74], [2.23, 0.05, 36.08], [3.15, 12.12, 32.73], [2.26, 0.07, 31.09], [3.14, 12.1, 29.43], [5.0, 12.11, 52.6], [0.36, 10.39, 50.95], [5.0, 12.11, 49.3], [0.37, 10.38, 45.97], [5.01, 12.1, 44.31], [0.37, 10.38, 42.66], [5.0, 12.1, 39.39], [0.36, 10.38, 37.74], [5.0, 12.1, 36.08], [0.37, 10.41, 32.74], [5.02, 12.11, 31.08], [0.38, 10.38, 29.44], [5.0, 1.78, 52.6], [0.36, 0.06, 50.95], [5.0, 1.78, 49.3], [0.37, 0.06, 45.97], [5.01, 1.78, 44.31], [0.37, 0.06, 42.66], [5.0, 1.77, 39.39], [0.36, 0.05, 37.74], [5.0, 1.77, 36.08], [0.38, 0.06, 32.73], [5.03, 1.79, 31.1], [0.38, 0.07, 29.44]], "relaxed_positions_A": [[1.33, 2.95, 7.88], [2.62, 10.67, 8.19], [3.7, 9.85, 10.36], [2.3, 10.09, 9.63], [1.39, 3.24, 9.42], [1.52, 8.32, 9.41], [1.39, 5.09, 9.62], [5.54, 2.48, 10.16], [2.87, 2.48, 10.04], [1.38, 6.8, 10.4], [1.48, 11.47, 10.6], [4.15, 1.4, 11.07], [5.44, 6.97, 11.47], [5.47, 0.05, 11.3], [2.75, 0.14, 11.37], [2.78, 6.89, 11.57], [1.36, 12.7, 11.96], [4.16, 2.24, 12.71], [4.16, 7.15, 12.92], [5.53, 11.51, 12.92], [2.79, 11.56, 12.93], [4.12, 9.01, 12.96], [4.17, 5.09, 13.02], [4.14, 10.74, 13.44], [4.16, 3.61, 13.82], [1.36, 13.6, 13.93], [5.53, 7.06, 14.33], [2.78, 7.06, 14.33], [0.01, 3.47, 14.73], [2.76, 3.47, 14.73], [4.15, 10.69, 15.15], [1.38, 6.95, 15.29], [1.38, 13.64, 15.63], [1.38, 5.45, 16.11], [1.38, 1.51, 16.16], [5.53, 12.85, 16.2], [2.78, 12.85, 16.2], [1.38, 3.47, 16.23], [1.38, 8.21, 16.46], [4.15, 11.55, 16.93], [0.0, 3.51, 17.53], [0.0, 10.39, 17.53], [2.77, 10.39, 17.53], [2.77, 3.51, 17.53], [1.38, 9.24, 18.13], [4.15, 12.57, 18.6], [4.15, 3.55, 18.83], [0.01, 7.93, 18.87], [2.76, 7.93, 18.87], [4.15, 5.51, 18.91], [4.15, 1.57, 18.96], [4.15, 7.15, 19.44], [4.15, 0.07, 19.77], [1.38, 10.1, 19.92], [5.53, 3.55, 20.33], [2.78, 3.55, 20.33], [0.01, 13.73, 20.73], [2.76, 13.73, 20.73], [4.15, 7.2, 21.14], [1.39, 3.43, 21.25], [1.34, 10.09, 21.62], [1.39, 1.96, 22.08], [1.37, 11.78, 22.17], [5.47, 9.35, 22.11], [2.67, 9.25, 22.17], [1.39, 13.66, 22.14], [1.41, 4.84, 22.31], [4.14, 8.11, 23.09], [0.13, 0.11, 23.6], [0.04, 7.0, 23.73], [2.77, 6.91, 23.72], [2.81, 0.08, 23.47], [1.36, 5.65, 23.96], [4.11, 9.36, 24.44], [4.18, 0.23, 24.67], [5.46, 4.5, 24.73], [2.59, 4.53, 25.0], [4.09, 1.96, 25.42], [4.13, 12.48, 25.67], [4.1, 3.79, 25.56], [3.48, 10.67, 25.64], [3.68, 10.11, 27.13], [1.91, 10.81, 25.36], [4.26, 4.14, 27.08], [2.29, 3.51, 52.56], [3.18, 1.79, 50.91], [2.29, 3.51, 49.27], [3.19, 1.78, 45.94], [2.3, 3.51, 44.28], [3.19, 1.79, 42.62], [2.28, 3.5, 39.36], [3.18, 1.78, 37.7], [2.28, 3.5, 36.04], [3.14, 1.76, 32.79], [2.24, 3.5, 31.17], [3.13, 1.79, 29.49], [2.29, 6.95, 52.56], [3.18, 5.23, 50.91], [2.29, 6.95, 49.27], [3.19, 5.23, 45.94], [2.3, 6.95, 44.28], [3.19, 5.23, 42.62], [2.28, 6.95, 39.36], [3.18, 5.22, 37.7], [2.28, 6.95, 36.04], [3.13, 5.22, 32.83], [2.23, 6.94, 31.19], [3.11, 5.24, 29.54], [5.06, 5.23, 52.56], [0.41, 3.51, 50.91], [5.06, 5.23, 49.27], [0.42, 3.51, 45.94], [5.07, 5.23, 44.28], [0.42, 3.51, 42.62], [5.05, 5.22, 39.36], [0.41, 3.5, 37.7], [5.05, 5.22, 36.04], [0.36, 3.49, 32.81], [5.0, 5.22, 31.17], [0.37, 3.51, 29.52], [2.29, 10.39, 52.56], [3.18, 8.67, 50.91], [2.29, 10.39, 49.27], [3.19, 8.67, 45.94], [2.3, 10.39, 44.28], [3.19, 8.67, 42.62], [2.28, 10.39, 39.36], [3.18, 8.67, 37.7], [2.28, 10.39, 36.04], [3.13, 8.68, 32.81], [2.23, 10.38, 31.14], [3.11, 8.63, 29.52], [5.06, 8.67, 52.56], [0.41, 6.95, 50.91], [5.06, 8.67, 49.27], [0.42, 6.95, 45.94], [5.07, 8.67, 44.28], [0.42, 6.95, 42.62], [5.05, 8.67, 39.36], [0.41, 6.95, 37.7], [5.05, 8.67, 36.04], [0.34, 6.95, 32.82], [5.0, 8.66, 31.15], [0.36, 6.94, 29.52], [2.29, 0.07, 52.56], [3.18, 12.12, 50.91], [2.29, 0.07, 49.27], [3.19, 12.11, 45.94], [2.3, 0.06, 44.28], [3.19, 12.11, 42.62], [2.28, 0.06, 39.36], [3.18, 12.11, 37.7], [2.28, 0.06, 36.04], [3.13, 12.11, 32.77], [2.24, 0.06, 31.13], [3.12, 12.1, 29.48], [5.06, 12.12, 52.56], [0.41, 10.39, 50.91], [5.06, 12.12, 49.27], [0.42, 10.39, 45.94], [5.07, 12.11, 44.28], [0.42, 10.39, 42.62], [5.05, 12.11, 39.36], [0.41, 10.39, 37.7], [5.05, 12.11, 36.04], [0.36, 10.4, 32.78], [5.0, 12.1, 31.12], [0.36, 10.37, 29.48], [5.06, 1.79, 52.56], [0.41, 0.07, 50.91], [5.06, 1.79, 49.27], [0.42, 0.06, 45.94], [5.07, 1.79, 44.28], [0.42, 0.06, 42.62], [5.05, 1.78, 39.36], [0.41, 0.06, 37.7], [5.05, 1.78, 36.04], [0.36, 0.05, 32.77], [5.01, 1.78, 31.14], [0.36, 0.06, 29.48]], "largest_force_eV_per_A": 0.079}, "notes_on_the_results": {"warnings": ["The slab of TaVO₅ carries a field, by which its levels are put 0.13 eV lower at the interface than in its middle. The values are less sure for that.", "Alone, the slab of TaVO₅ has states deep in its gap, as a face that isn't fully reconstructed does. Its bare levels, the dipole and the work may therefore be far from a real surface's, and so may the line-up where the crystals hardly bond.", "In r²SCAN's narrower gaps the two crystals' bands overlap, so charge that passes between them may make the offsets too small.", "The joined cell has rearranged, moving an atom of O in TaVO₅ by 1.9 Å, and another search could end elsewhere.", "Alone, the slab of TaVO₅ has rearranged, moving an atom of O by 2.9 Å. Its bare levels are that slab's, and the work is measured against it."]}, "run_times": ["structure search with the learned potential PET-MAD and D3 (180 atoms): 644 s on 16 vCPUs (AMD EPYC).", "r²SCAN+rVV10 potentials and edges of a bulk crystal in our DFT code, 2 runs (6 to 28 atoms): 5 to 12 s each on 16 vCPUs (AMD EPYC, Intel Xeon).", "HSE06 band edges of a bulk crystal in our DFT code (28 atoms): 8 s on 60 vCPUs (AMD EPYC).", "HSE06 band edges of a bulk crystal in our DFT code (6 atoms): 9 s on 16 vCPUs (AMD EPYC).", "r²SCAN+rVV10 relaxation of a slab in our DFT code, 3 runs (84 to 180 atoms): 177 to 1,373 s each on 16 vCPUs (AMD EPYC).", "r²SCAN+rVV10 single point of a slab in our DFT code, 3 runs (84 to 180 atoms): 70 to 459 s each on 16 vCPUs (AMD EPYC, Intel Xeon)."]}